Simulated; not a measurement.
{"material": "P2₁/c Pb₂O₃(10-1) on P6₃mc BeO(10-10)", "family": "junctions of semiconductors and insulators", "design": {"substrate": "BeO", "film": "Pb2O3", "fit": 1}, "method": "One abrupt interface between two stoichiometric slabs in vacuum, at 0 K, with the film strained to the substrate. Indices are on the axes of each space group's standard setting. Each crystal was relaxed beforehand in r²SCAN+rVV10 in VASP. The learned potential PET-MAD ranked its faces and endings, and with D3 chose the arrangement, and but for magnetic metals and some other magnets set the film's thinning and inner displacements and each slab's far face, which DFT holds as they are. r²SCAN+rVV10 in our DFT code (PAW, 480 eV, dipole correction) relaxed up to 6 Å on each side of the interface, and the same atoms of each slab alone, for up to three pairs of endings. The values are those of the pair with the highest work of separation less the cost of its two cuts, which is the potential's less what the bare slabs gain in DFT. Band edges are those of the unstrained bulk crystals in HSE06, plus any spin–orbit shift from r²SCAN in VASP, lined up by the atoms' potentials in each slab's middle, and followed to the interface along any field there.", "check_against_measurements": {"summary": "The valence offsets were compared with published measurements on 103 pairs, whatever face was measured, and the conduction offsets on 40, many of them derived from measured gaps. They were 0.91 and 0.93 eV off (root mean square). Half of the valence offsets were within 0.38 eV, but 19 missed by over 1 eV, and the worst by 3.9 eV. Sorted afterwards, those with a face that is said to be made neutral by a partly filled plane, or with a warning of a field, did no better than predicting no change, and those with a gap of over 6 eV were about 1.2 eV off. The work and the dipole are unchecked. About a fifth of the library was added after this comparison: most of its magnets, ordered alloys and semimetals, every crystal of over 24 atoms, and those with Pr, Nd or a noble gas.", "properties": {"valence offset": {"bar": "missed, with a mean error in a change of 0.92 eV, against a bar of 0.35 and 1.76 for predicting no change", "least_change_taken_as_resolved": "0.95 eV"}, "conduction offset": {"bar": "missed, with a mean error in a change of 0.70 eV, against a bar of 0.35 and 1.42 for predicting no change", "least_change_taken_as_resolved": "0.95 eV"}}}, "warnings": ["Nothing tests how far the two crystals would react in time, or whether this interface could be grown. Other faces, endings or oxygen contents can give very different values."], "substrate": {"formula": "BeO", "space_group": "P6_3mc", "lattice_lengths_A": [2.689, 2.689, 4.366], "face": "(10-10)", "cells_in_the_ending": 1, "outer_planes_before_relaxing": "BeO, BeO at 0.8 Å, BeO at 2.3 Å", "on_the_relaxed_bare_face": "each element's outermost atom lies at a depth of 0.0 Å for O and 0.2 Å for Be", "hse06_gap_eV": 9.59, "r2scan_rvv10_gap_without_spin_orbit_coupling_eV": 8.51, "spin_orbit_coupling_included": false, "bare_ionisation_energy_eV": 8.48, "bare_electron_affinity_eV": -1.11}, "film": {"formula": "Pb2O3", "space_group": "P2_1/c", "lattice_lengths_A": [7.562, 5.659, 7.824], "face": "(10-1)", "cells_in_the_ending": 1, "outer_planes_before_relaxing": "O, O₂ at 0.5 Å, Pb₂ at 1.1 Å, Pb₂ at 1.5 Å", "on_the_relaxed_bare_face": "each element's outermost atom lies at a depth of 0.0 Å for O and 1.0 Å for Pb", "note": "The lattice lengths are the unstrained crystal's, and the bare levels the strained film's.", "hse06_gap_eV": 1.99, "r2scan_rvv10_gap_without_spin_orbit_coupling_eV": 1.41, "spin_orbit_coupling_included": true, "bare_ionisation_energy_eV": 6.68, "bare_electron_affinity_eV": 4.69}, "fit": "1 cell of Pb₂O₃(10-1) on 4 of BeO(10-10), with [010] along [1-210], in 47.0 Å² and 182 atoms; the film is strained by +2.9% and −5.0% in the plane and +1.1% along its normal", "values": {"valence_offset_eV": 1.69, "conduction_offset_eV": -5.91, "work_of_separation_J_per_m2": 1.03, "shortest_distance_across_A": 1.63, "interface_dipole_eV": -0.11, "alignment": "straddling (type I), with the lower conduction edge in Pb₂O₃ and the higher valence edge in Pb₂O₃"}, "standard_errors": {}, "definitions": {"valence_offset_eV": "The film's valence edge less the substrate's.", "conduction_offset_eV": "The film's conduction edge less the substrate's.", "work_of_separation_J_per_m2": "The energy to part the interface into two relaxed slabs, with the film still strained.", "shortest_distance_across_A": "The shortest distance between an atom of the substrate and one of the film.", "interface_dipole_eV": "How far joining raises the film's levels against the substrate's, from where a common vacuum level puts them."}, "search": ["the learned potential PET-MAD, with D3's dispersion, relaxed 32 placings, and has a work of separation of 1.10 J/m² for this one", "BeO ends, before relaxing and in one cell of its face, in BeO, BeO at 0.8 Å, BeO at 2.3 Å", "Pb₂O₃ ends, before relaxing and in one cell of its face, in O, O₂ at 0.5 Å, Pb₂ at 1.1 Å, Pb₂ at 1.5 Å"], "other_endings": [], "bonding": "shortest distance across 1.63 Å (O–Be, the film's atom first); contacts within 1.17 times their covalent radii and 0.7 Å of both atoms' shortest: O–Be 4.3 per nm² at 1.63–1.66 Å, Pb–O 2.1 per nm² at 2.45 Å", "structure": {"cell_A": [[5.377, 0.0, 0.0], [0.0, 8.732, 0.0], [0.0, 0.0, 51.2]], "symbols": "Be O Be O Be O Be O Be O Be O Be O Be O Be O Be O Be O Be O Be O Be O Be O Be O Be O Be O Be O Be O Be O Be O Be O Be O Be O Be O Be O Be O Be O Be O Be O Be O Be O Be O Be O Be O Be O Be O Be O Be O Be O Be O Be O Be O Be O Be O Be O Be O Be O Be O Be O Be O Be O Be O Be O Be O O O O Pb Pb Pb Pb O O O O O O Pb Pb Pb Pb O O O O O O Pb Pb Pb Pb O O O O O O Pb Pb Pb Pb O O O O O O Pb Pb Pb Pb O O O O O O Pb Pb Pb Pb O O O O O O Pb Pb Pb Pb O O O", "substrate_atoms": 112, "positions_from_the_learned_potential_A": [[2.69, 4.23, 6.81], [2.69, 2.74, 6.59], [1.34, 2.2, 7.22], [1.34, 0.54, 7.29], [1.34, 4.35, 8.91], [1.34, 2.72, 8.88], [2.69, 2.19, 9.63], [2.69, 0.54, 9.64], [2.69, 4.37, 11.19], [2.69, 2.72, 11.19], [1.34, 2.18, 11.97], [1.34, 0.53, 11.97], [1.34, 4.37, 13.52], [1.34, 2.72, 13.52], [2.69, 2.18, 14.3], [2.69, 0.53, 14.3], [2.69, 4.37, 15.85], [2.69, 2.72, 15.85], [1.34, 2.18, 16.63], [1.34, 0.53, 16.63], [1.35, 4.36, 18.19], [1.35, 2.72, 18.19], [0.0, 2.19, 18.96], [0.0, 0.54, 18.9], [2.7, 4.33, 20.64], [2.72, 2.7, 20.54], [1.36, 2.19, 21.3], [1.28, 0.54, 21.24], [2.69, 8.59, 6.81], [2.69, 7.11, 6.59], [1.34, 6.56, 7.22], [1.34, 4.9, 7.29], [1.34, 8.72, 8.91], [1.34, 7.09, 8.88], [2.69, 6.56, 9.63], [2.69, 4.9, 9.64], [2.69, 8.73, 11.19], [2.69, 7.08, 11.19], [1.34, 6.55, 11.97], [1.34, 4.9, 11.97], [1.34, 8.73, 13.52], [1.34, 7.08, 13.52], [2.69, 6.55, 14.3], [2.69, 4.9, 14.3], [2.69, 8.73, 15.85], [2.69, 7.08, 15.85], [1.34, 6.55, 16.63], [1.34, 4.9, 16.63], [1.35, 0.02, 18.17], [1.34, 7.08, 18.17], [5.38, 6.52, 18.87], [5.37, 4.9, 18.94], [2.67, 0.03, 20.57], [2.68, 7.08, 20.51], [1.34, 6.4, 20.93], [1.34, 4.94, 21.24], [5.38, 4.23, 6.81], [5.38, 2.74, 6.59], [4.03, 2.2, 7.22], [4.03, 0.54, 7.29], [4.03, 4.35, 8.91], [4.03, 2.72, 8.88], [5.38, 2.19, 9.63], [5.38, 0.54, 9.64], [5.38, 4.37, 11.19], [5.38, 2.72, 11.19], [4.03, 2.18, 11.97], [4.03, 0.53, 11.97], [4.03, 4.37, 13.52], [4.03, 2.72, 13.52], [5.38, 2.18, 14.3], [5.38, 0.53, 14.3], [5.38, 4.37, 15.85], [5.38, 2.72, 15.85], [4.03, 2.18, 16.63], [4.03, 0.53, 16.63], [4.03, 4.35, 18.19], [4.03, 2.72, 18.18], [2.7, 2.18, 18.98], [2.68, 0.53, 18.95], [0.0, 4.35, 20.56], [0.01, 2.72, 20.52], [4.06, 2.09, 21.3], [4.05, 0.49, 21.16], [5.38, 8.59, 6.81], [5.38, 7.11, 6.59], [4.03, 6.56, 7.22], [4.03, 4.9, 7.29], [4.03, 8.72, 8.91], [4.03, 7.09, 8.88], [5.38, 6.56, 9.63], [5.38, 4.9, 9.64], [5.38, 8.73, 11.19], [5.38, 7.08, 11.19], [4.03, 6.55, 11.97], [4.03, 4.9, 11.97], [4.03, 8.73, 13.52], [4.03, 7.08, 13.52], [5.38, 6.55, 14.3], [5.38, 4.9, 14.3], [5.38, 8.73, 15.85], [5.38, 7.08, 15.85], [4.03, 6.55, 16.63], [4.03, 4.9, 16.63], [4.02, 0.02, 18.18], [4.03, 7.09, 18.17], [2.69, 6.53, 18.89], [2.7, 4.9, 18.96], [5.36, 0.04, 20.44], [5.38, 7.09, 20.5], [4.03, 6.41, 20.96], [4.06, 4.94, 21.3], [0.79, 5.9, 44.61], [3.37, 7.62, 44.31], [0.59, 0.69, 44.01], [2.68, 1.09, 43.58], [2.56, 5.78, 43.52], [5.31, 7.54, 43.46], [5.25, 3.53, 43.41], [2.05, 3.78, 42.9], [4.39, 5.57, 42.5], [1.55, 6.97, 42.03], [4.35, 8.54, 41.67], [1.91, 1.21, 41.26], [4.77, 2.92, 41.15], [2.62, 3.42, 40.55], [2.67, 8.0, 40.45], [0.01, 1.13, 40.19], [0.09, 5.73, 40.11], [3.31, 6.18, 39.59], [0.81, 7.95, 39.4], [3.64, 0.61, 38.98], [0.95, 2.14, 38.43], [3.5, 3.54, 38.01], [0.63, 5.27, 37.78], [2.78, 5.75, 37.3], [2.69, 1.61, 37.26], [5.35, 3.45, 36.91], [5.27, 8.05, 36.87], [2.04, 8.53, 36.39], [4.54, 1.53, 36.16], [1.71, 2.91, 35.74], [4.4, 4.46, 35.19], [1.85, 5.84, 34.77], [4.73, 7.57, 34.54], [2.58, 8.05, 34.06], [2.66, 3.92, 34.01], [5.38, 5.76, 33.67], [0.09, 1.62, 33.63], [3.32, 2.1, 33.15], [0.81, 3.83, 32.92], [3.64, 5.22, 32.49], [0.95, 6.75, 31.94], [3.5, 8.15, 31.53], [0.63, 1.15, 31.29], [2.78, 1.62, 30.82], [2.69, 6.22, 30.77], [5.35, 8.06, 30.42], [5.27, 3.93, 30.38], [2.04, 4.41, 29.91], [4.54, 6.14, 29.67], [1.71, 7.52, 29.25], [4.4, 0.33, 28.7], [1.85, 1.72, 28.28], [4.74, 3.46, 28.1], [2.6, 3.92, 27.61], [2.66, 8.52, 27.54], [0.02, 1.65, 27.2], [0.07, 6.25, 26.99], [3.28, 6.74, 26.53], [0.8, 8.42, 26.51], [3.66, 1.16, 26.12], [0.91, 2.71, 25.49], [3.53, 4.01, 24.94], [0.56, 5.85, 24.5], [2.79, 6.47, 24.31], [2.7, 2.03, 24.41], [5.37, 3.92, 23.85], [0.09, 0.11, 23.31], [2.29, 0.02, 23.93], [4.27, 2.26, 22.94], [1.43, 2.73, 22.84]], "relaxed_positions_A": [[2.69, 4.23, 6.81], [2.69, 2.74, 6.59], [1.34, 2.2, 7.22], [1.34, 0.54, 7.29], [1.34, 4.35, 8.91], [1.34, 2.72, 8.88], [2.69, 2.19, 9.63], [2.69, 0.54, 9.64], [2.69, 4.37, 11.19], [2.69, 2.72, 11.19], [1.34, 2.18, 11.97], [1.34, 0.53, 11.97], [1.34, 4.37, 13.52], [1.34, 2.72, 13.52], [2.69, 2.18, 14.3], [2.69, 0.53, 14.3], [2.69, 4.37, 15.85], [2.69, 2.72, 15.85], [1.34, 2.18, 16.63], [1.34, 0.53, 16.63], [1.35, 4.36, 18.2], [1.35, 2.72, 18.19], [0.01, 2.19, 18.97], [0.0, 0.54, 18.91], [2.7, 4.33, 20.65], [2.72, 2.7, 20.55], [1.36, 2.18, 21.31], [1.28, 0.54, 21.26], [2.69, 8.59, 6.81], [2.69, 7.11, 6.59], [1.34, 6.56, 7.22], [1.34, 4.9, 7.29], [1.34, 8.72, 8.91], [1.34, 7.09, 8.88], [2.69, 6.56, 9.63], [2.69, 4.9, 9.64], [2.69, 8.73, 11.19], [2.69, 7.08, 11.19], [1.34, 6.55, 11.97], [1.34, 4.9, 11.97], [1.34, 8.73, 13.52], [1.34, 7.08, 13.52], [2.69, 6.55, 14.3], [2.69, 4.9, 14.3], [2.69, 8.73, 15.85], [2.69, 7.08, 15.85], [1.34, 6.55, 16.63], [1.34, 4.9, 16.63], [1.35, 0.02, 18.17], [1.34, 7.08, 18.18], [5.37, 6.53, 18.88], [5.37, 4.9, 18.95], [2.67, 0.03, 20.58], [2.68, 7.08, 20.52], [1.34, 6.41, 20.95], [1.34, 4.95, 21.25], [5.38, 4.23, 6.81], [5.38, 2.74, 6.59], [4.03, 2.2, 7.22], [4.03, 0.54, 7.29], [4.03, 4.35, 8.91], [4.03, 2.72, 8.88], [5.38, 2.19, 9.63], [5.38, 0.54, 9.64], [5.38, 4.37, 11.19], [5.38, 2.72, 11.19], [4.03, 2.18, 11.97], [4.03, 0.53, 11.97], [4.03, 4.37, 13.52], [4.03, 2.72, 13.52], [5.38, 2.18, 14.3], [5.38, 0.53, 14.3], [5.38, 4.37, 15.85], [5.38, 2.72, 15.85], [4.03, 2.18, 16.63], [4.03, 0.53, 16.63], [4.03, 4.35, 18.19], [4.04, 2.71, 18.18], [2.7, 2.18, 18.99], [2.67, 0.53, 18.95], [0.01, 4.35, 20.57], [0.01, 2.72, 20.53], [4.06, 2.08, 21.32], [4.04, 0.49, 21.17], [5.38, 8.59, 6.81], [5.38, 7.11, 6.59], [4.03, 6.56, 7.22], [4.03, 4.9, 7.29], [4.03, 8.72, 8.91], [4.03, 7.09, 8.88], [5.38, 6.56, 9.63], [5.38, 4.9, 9.64], [5.38, 8.73, 11.19], [5.38, 7.08, 11.19], [4.03, 6.55, 11.97], [4.03, 4.9, 11.97], [4.03, 8.73, 13.52], [4.03, 7.08, 13.52], [5.38, 6.55, 14.3], [5.38, 4.9, 14.3], [5.38, 8.73, 15.85], [5.38, 7.08, 15.85], [4.03, 6.55, 16.63], [4.03, 4.9, 16.63], [4.02, 0.02, 18.18], [4.03, 7.09, 18.18], [2.69, 6.53, 18.89], [2.7, 4.9, 18.97], [5.36, 0.04, 20.45], [5.38, 7.08, 20.51], [4.03, 6.41, 20.98], [4.06, 4.93, 21.32], [0.8, 5.91, 44.59], [3.38, 7.63, 44.29], [0.6, 0.7, 43.99], [2.69, 1.09, 43.56], [2.57, 5.78, 43.5], [5.32, 7.54, 43.44], [5.26, 3.53, 43.39], [2.06, 3.78, 42.88], [4.4, 5.57, 42.48], [1.56, 6.98, 42.01], [4.36, 8.55, 41.65], [1.92, 1.22, 41.24], [4.78, 2.92, 41.13], [2.63, 3.42, 40.53], [2.68, 8.0, 40.43], [0.02, 1.13, 40.17], [0.09, 5.73, 40.09], [3.32, 6.18, 39.57], [0.82, 7.95, 39.38], [3.65, 0.61, 38.96], [0.96, 2.15, 38.41], [3.51, 3.54, 37.99], [0.64, 5.27, 37.76], [2.79, 5.75, 37.28], [2.7, 1.61, 37.24], [5.36, 3.46, 36.89], [5.28, 8.06, 36.85], [2.05, 8.53, 36.37], [4.55, 1.53, 36.14], [1.72, 2.91, 35.72], [4.41, 4.46, 35.17], [1.86, 5.84, 34.75], [4.74, 7.58, 34.52], [2.59, 8.05, 34.04], [2.67, 3.92, 33.99], [5.39, 5.76, 33.65], [0.1, 1.62, 33.61], [3.33, 2.1, 33.13], [0.82, 3.83, 32.9], [3.65, 5.22, 32.47], [0.96, 6.76, 31.92], [3.51, 8.15, 31.51], [0.64, 1.15, 31.27], [2.79, 1.63, 30.8], [2.7, 6.22, 30.75], [5.36, 8.07, 30.41], [5.28, 3.93, 30.36], [2.05, 4.41, 29.89], [4.55, 6.14, 29.65], [1.72, 7.52, 29.23], [4.41, 0.34, 28.68], [1.86, 1.72, 28.26], [4.73, 3.46, 28.08], [2.6, 3.93, 27.59], [2.66, 8.53, 27.52], [0.02, 1.66, 27.19], [0.08, 6.26, 26.98], [3.29, 6.74, 26.52], [0.79, 8.42, 26.5], [3.67, 1.14, 26.09], [0.89, 2.71, 25.49], [3.52, 4.02, 24.95], [0.57, 5.85, 24.49], [2.8, 6.47, 24.3], [2.69, 2.04, 24.41], [5.37, 3.93, 23.85], [0.08, 0.08, 23.34], [2.27, 0.03, 23.94], [4.29, 2.25, 22.95], [1.45, 2.76, 22.84]], "largest_force_eV_per_A": 0.023}, "run_times": ["structure search with the learned potential PET-MAD and D3 (182 atoms): 424 s on 16 vCPUs (AMD EPYC).", "r²SCAN+rVV10 potentials and edges of a bulk crystal in our DFT code, 2 runs (4 to 20 atoms): 3 to 25 s each on 16 vCPUs (AMD EPYC, Intel Xeon).", "HSE06 band edges of a bulk crystal in our DFT code (4 atoms): 4 s on 16 vCPUs (AMD EPYC).", "HSE06 band edges of a bulk crystal in our DFT code (20 atoms): 13 s on 60 vCPUs (AMD EPYC).", "r²SCAN+rVV10 relaxation of a slab in our DFT code, 3 runs (70 to 182 atoms): 120 to 231 s each on 16 vCPUs (Intel Xeon).", "r²SCAN+rVV10 single point of a slab in our DFT code, 3 runs (70 to 182 atoms): 54 to 240 s each on 16 vCPUs (Intel Xeon)."]}